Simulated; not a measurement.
{"formula": "Hf2VB6", "space_group": "P6/mmm", "property": "magnetic ground state among collinear orders", "method": {"name": "r²SCAN", "program": "dft", "known_error": "On metals of V to Ni other than oxides and halides in our tests, it told rightly whether a magnet has a net moment or is an antiferromagnet in 82 of 96, made strong magnets' net moments 14% too large on average, and gave moments to 13 of 22 that have no magnetic order. Its competing phases and elements may have used any of our builds. Put on one zero, their energies agreed within 0.13 meV per atom in nine of ten, but about one magnetic run in fifty ended in another state."}, "notes": ["The moments are spins alone, and a site's is that within a sphere whose radius is about 0.4 of its atom's shortest bond.", "The values with spin–orbit coupling rest on a further run, with no atom moved and the spins started along c. All the others leave it out.", "Plain r²SCAN's moments in the antiferromagnetic metals that we tested were about right where the measured ones are large, but 1 to 2 μB too high where those are about 2 μB or less. Plain r²SCAN also gives moments, small or large, to many metals that have no magnetic order."], "caution": "Some of these results are doubtful; see the notes after them.", "structure": {"cell": {"a": 5.331, "c": 3.407}, "sites": [["Hf", "2c", "1/3", "2/3", 0], ["V", "1a", 0, 0, 0], ["B", "6k", 0.3278, 0, 0.5]], "relaxed_in": "r²SCAN", "starting_structure": "a guess, made by putting other elements into a known structure and scaling its cell"}, "values": {"magnetic_order": "antiferromagnetic", "kind_of_order_is_decided_in_this_method": true, "net_moment_μB_per_formula_unit": 0.0, "site_moments_μB": {"V": [0.89, -0.89]}, "with_spin_orbit": {"sizes_of_spin_moments_μB": {"V": 0.89}}, "without_it_on_the_same_k_points": {"sizes_of_spin_moments_μB": {"V": 0.9}}, "list_of_orders": [{"order": "the ground state's order (spins opposed in none of the V–V pairs at 3.41 Å and 1/3 at 5.33 Å)", "energy_meV_per_magnetic_atom": -10.0}, {"order": "spins opposed in none of the V–V pairs at 3.41 Å and 2/3 at 5.33 Å", "energy_meV_per_magnetic_atom": -8.1}, {"order": "parallel spins", "energy_meV_per_magnetic_atom": 0}, {"order": "spins opposed in half of the V–V pairs at 3.41 Å and 2/3 at 5.33 Å", "energy_meV_per_magnetic_atom": 36}, {"order": "spins opposed in all of the V–V pairs at 3.41 Å and none at 5.33 Å", "energy_meV_per_magnetic_atom": 65}]}, "ground_state": {"method": "r²SCAN", "program": "dft", "energy_above_hull_meV_per_atom": 57}, "notes_on_the_results": {"notes": ["By their coarse meshes of k-points, the list's energies can be several meV off.", "Spins are parallel out to 3.41 Å, and opposed in 1/3 of the V–V pairs at 5.33 Å and in 1/3 at 6.33 Å. The spins form (100) layers 4.6 Å apart, two up and two down.", "This is the lowest state found from eight collinear starts. The list's distances and energies, per V, are from rougher runs with fewer k-points, on the structure relaxed from parallel spins. With the two compared states relaxed and with the full k-points, this state lies 4.8 meV per V below parallel spins. The list leaves out further states, from +38 up."]}}